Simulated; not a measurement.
{"series": "Single impacts of Ar at 50 eV on bare Mo(110), aimed at point 1 of an evenly scattered sequence", "what_changes": "the angle from the normal", "about": "These values are gathered from the members' own records, and the series may have further members that aren't given here. A pair of members is compared in the methods that have both. The methods disagree on it if two put it in opposite orders, each by more than any stated margin, and it's otherwise too close to tell if one is within that margin. Signs are counted likewise. A percentage is null where the mean size is within the margin. Agreement between methods doesn't show that they're right.", "quantities": [{"quantity": "the share of its energy that the projectile takes away, in %", "methods_and_checks": ["Each value is from one trajectory of a neutral atom into a slab at rest, by Born–Oppenheimer dynamics in VASP in the functional that is named. In r²SCAN this method passed our check against measured scattering and trapping of noble gases on Pt and W, which doesn't test damage or sputtering. The periodic cells are small, which can change what leaves and the damage. Such cells were tested against much larger ones with Ar, on a learned potential. Where either cell lost an atom off its top, both lost as many in about 70%. The counts of broken bonds differed by 28% of their mean. Bonds are judged by distance."], "members": [{"member": "0°", "note": "In r²SCAN: The Ar is reflected, and keeps 7.88 eV (15.8% of its energy). Nothing else leaves within 473 fs. Once relaxed, atoms of the slab that have moved by over 1 Å: 2 Mo (the deepest began level with the host's top), of which 1 took a like atom's place. The furthest move is 2.95 Å. Bonds between its remaining atoms that are broken: 12 Mo–Mo. New ones: 6 Mo–Mo (2.61 to 3.11 Å).", "r²SCAN": 15.8}, {"member": "30°", "note": "In r²SCAN: The Ar is reflected, and keeps 20.86 eV (41.7% of its energy). Nothing else leaves within 686 fs. No bond is left broken or new.", "r²SCAN": 41.7}, {"member": "55°", "note": "In r²SCAN: The Ar is reflected, and keeps 42.05 eV (84.1% of its energy). Nothing else leaves within 170 fs. No bond is left broken or new.", "r²SCAN": 84.1}, {"member": "75°", "note": "In r²SCAN: The Ar is reflected, and keeps 48.77 eV (97.5% of its energy). Nothing else leaves within 223 fs. No bond is left broken or new. Its own record lists a doubt.", "r²SCAN": 97.5}]}, {"quantity": "the projectile's greatest depth beneath the host's highest atom, in Å", "methods_and_checks": ["Each value is from one trajectory of a neutral atom into a slab at rest, by Born–Oppenheimer dynamics in VASP in the functional that is named. In r²SCAN this method passed our check against measured scattering and trapping of noble gases on Pt and W, which doesn't test damage or sputtering."], "members": [{"member": "0°", "r²SCAN": -0.5}, {"member": "30°", "r²SCAN": -1.14}, {"member": "55°", "r²SCAN": -1.4}, {"member": "75°", "note": "Its own record lists a doubt.", "r²SCAN": -1.84}]}, {"quantity": "the greatest kinetic energy of any of the slab's atoms, in eV", "methods_and_checks": ["Each value is from one trajectory of a neutral atom into a slab at rest, by Born–Oppenheimer dynamics in VASP in the functional that is named. In r²SCAN this method passed our check against measured scattering and trapping of noble gases on Pt and W, which doesn't test damage or sputtering."], "members": [{"member": "0°", "r²SCAN": 17.5}, {"member": "30°", "r²SCAN": 25.94}, {"member": "55°", "r²SCAN": 5.96}, {"member": "75°", "note": "Its own record lists a doubt.", "r²SCAN": 0.45}]}, {"quantity": "the potential energy at the step with the greatest force on the projectile, in eV", "methods_and_checks": ["Single points in VASP on structures from one r²SCAN trajectory for each member, counted from the slab at rest and the projectile far away. All the methods share those structures, and what an impact leaves is partly chance, so their agreement doesn't make a jump between members a trend. No such energy has been checked against a measurement."], "members": [{"member": "0°", "r²SCAN": 25.2, "r²SCAN+rVV10": 25.0, "PBEsol": 24.03, "RPBE": 25.9}, {"member": "30°", "r²SCAN": 30.02, "r²SCAN+rVV10": 29.82, "PBEsol": 28.86, "RPBE": 30.59}, {"member": "55°", "r²SCAN": 12.45, "r²SCAN+rVV10": 12.25, "PBEsol": 11.63, "RPBE": 12.98}, {"member": "75°", "note": "Its own record lists a doubt.", "r²SCAN": 2.96, "r²SCAN+rVV10": 2.77, "PBEsol": 2.55, "RPBE": 3.47}], "agreement": {"margin": 0.2, "all methods": {"on_each_member's_sign": {"agree": 4, "disagree": 0}, "on_each_pair's_order": {"agree": 6, "disagree": 0}}, "r²SCAN+rVV10 against r²SCAN": {"on_each_member's_sign": {"agree": 4, "disagree": 0}, "on_each_pair's_order": {"agree": 6, "disagree": 0}, "mean_difference": -0.197, "mean_absolute_difference_as_percent_of_the_mean_size": 1.1, "mean_absolute_difference_in_changes_between_members_as_percent_of_their_mean_size": 0.0}, "PBEsol against r²SCAN": {"on_each_member's_sign": {"agree": 4, "disagree": 0}, "on_each_pair's_order": {"agree": 6, "disagree": 0}, "mean_difference": -0.89, "mean_absolute_difference_as_percent_of_the_mean_size": 5.0, "mean_absolute_difference_in_changes_between_members_as_percent_of_their_mean_size": 2.8}, "RPBE against r²SCAN": {"on_each_member's_sign": {"agree": 4, "disagree": 0}, "on_each_pair's_order": {"agree": 6, "disagree": 0}, "mean_difference": 0.578, "mean_absolute_difference_as_percent_of_the_mean_size": 3.3, "mean_absolute_difference_in_changes_between_members_as_percent_of_their_mean_size": 0.6}}}]}